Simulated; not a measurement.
{"series": "On Cu(111) with an adatom, one Cu atom takes one HCOO after another", "what_changes": "their number", "about": "These values are gathered from the members' own records, and the series may have further members that aren't given here. A pair of members is compared in the methods that have both. The methods disagree on it if two put it in opposite orders, each by more than any stated margin, and it's otherwise too close to tell if one is within that margin. Signs are counted likewise. A percentage is null where the mean size is within the margin. Agreement between methods doesn't show that they're right.", "quantities": [{"quantity": "the energy to take up the last ligand from its acid, in eV", "methods_and_checks": ["A model of a step in thermal atomic layer etching. Materials and reagents are varied systematically, so this pair needn't be a known or workable etch. Each value is the energy of its equation's right side less the left, so a large positive one is a very unfavourable step. What isn't in square brackets is a gas. Each gas is the one written molecule, though some would condense or form dimers, as those of Al and Ga do strongly. Plane-wave PAW DFT, with no zero-point terms. Learned potentials proposed the structures, r²SCAN+rVV10 converged them, and any other method is a single point on those. RPBE has no dispersion term, so can put a state that dispersion binds, as it does a large adsorbed molecule, far too high. This sort of step hasn't been checked against measurements on surfaces."], "members": [{"member": "1", "note": "[surface] + HCOOH → [Cu with 1 HCOO] + 0.5 H₂.", "r²SCAN+rVV10": -1.22, "rev-vdW-DF2": -0.89, "RPBE": -0.33}, {"member": "2", "note": "[Cu with 1 HCOO] + HCOOH → [Cu with 2 HCOO] + 0.5 H₂.", "r²SCAN+rVV10": -0.89, "rev-vdW-DF2": -0.59, "RPBE": 0.07}], "agreement": {"margin": 0.03, "all methods but RPBE": {"on_each_member's_sign": {"agree": 2, "disagree": 0}, "on_each_pair's_order": {"agree": 1, "disagree": 0}}, "all methods": {"on_each_member's_sign": {"agree": 1, "disagree": 1}, "on_each_pair's_order": {"agree": 1, "disagree": 0}}, "rev-vdW-DF2 against r²SCAN+rVV10": {"on_each_member's_sign": {"agree": 2, "disagree": 0}, "on_each_pair's_order": {"agree": 1, "disagree": 0}, "mean_difference": 0.315, "mean_absolute_difference_as_percent_of_the_mean_size": 29.9, "mean_absolute_difference_in_changes_between_members_as_percent_of_their_mean_size": 9.1}, "RPBE against r²SCAN+rVV10": {"on_each_member's_sign": {"agree": 1, "disagree": 1}, "on_each_pair's_order": {"agree": 1, "disagree": 0}, "mean_difference": 0.925, "mean_absolute_difference_as_percent_of_the_mean_size": 87.7, "mean_absolute_difference_in_changes_between_members_as_percent_of_their_mean_size": 21.2}}}, {"quantity": "the energy for the atom to leave with its ligands, in eV", "methods_and_checks": ["A model of a step in thermal atomic layer etching. Materials and reagents are varied systematically, so this pair needn't be a known or workable etch. Each value is the energy of its equation's right side less the left, so a large positive one is a very unfavourable step. What isn't in square brackets is a gas. Each gas is the one written molecule, though some would condense or form dimers, as those of Al and Ga do strongly. Plane-wave PAW DFT, with no zero-point terms. Learned potentials proposed the structures, r²SCAN+rVV10 converged them, and any other method is a single point on those. RPBE has no dispersion term, so can put a state that dispersion binds, as it does a large adsorbed molecule, far too high. This sort of step hasn't been checked against measurements on surfaces."], "members": [{"member": "1", "note": "[Cu with 1 HCOO] → [flat surface] + Cu(HCOO).", "r²SCAN+rVV10": 3.41, "rev-vdW-DF2": 2.84, "RPBE": 1.98}, {"member": "2", "note": "[Cu with 2 HCOO] → [flat surface] + Cu(HCOO)₂.", "r²SCAN+rVV10": 2.8, "rev-vdW-DF2": 2.43, "RPBE": 1.11}], "agreement": {"margin": 0.03, "all methods but RPBE": {"on_each_member's_sign": {"agree": 2, "disagree": 0}, "on_each_pair's_order": {"agree": 1, "disagree": 0}}, "all methods": {"on_each_member's_sign": {"agree": 2, "disagree": 0}, "on_each_pair's_order": {"agree": 1, "disagree": 0}}, "rev-vdW-DF2 against r²SCAN+rVV10": {"on_each_member's_sign": {"agree": 2, "disagree": 0}, "on_each_pair's_order": {"agree": 1, "disagree": 0}, "mean_difference": -0.47, "mean_absolute_difference_as_percent_of_the_mean_size": 15.1, "mean_absolute_difference_in_changes_between_members_as_percent_of_their_mean_size": 32.8}, "RPBE against r²SCAN+rVV10": {"on_each_member's_sign": {"agree": 2, "disagree": 0}, "on_each_pair's_order": {"agree": 1, "disagree": 0}, "mean_difference": -1.56, "mean_absolute_difference_as_percent_of_the_mean_size": 50.2, "mean_absolute_difference_in_changes_between_members_as_percent_of_their_mean_size": 42.6}}}, {"quantity": "the energy of the whole removal from this site, in eV", "methods_and_checks": ["A model of a step in thermal atomic layer etching. Materials and reagents are varied systematically, so this pair needn't be a known or workable etch. Each value is the energy of its equation's right side less the left, so a large positive one is a very unfavourable step. What isn't in square brackets is a gas. Each gas is the one written molecule, though some would condense or form dimers, as those of Al and Ga do strongly. Plane-wave PAW DFT, with no zero-point terms. Learned potentials proposed the structures, r²SCAN+rVV10 converged them, and any other method is a single point on those. RPBE has no dispersion term, so can put a state that dispersion binds, as it does a large adsorbed molecule, far too high. This sort of step hasn't been checked against measurements on surfaces."], "members": [{"member": "1", "note": "[surface] + HCOOH → [flat surface] + Cu(HCOO) + 0.5 H₂.", "r²SCAN+rVV10": 2.19, "rev-vdW-DF2": 1.95, "RPBE": 1.65}, {"member": "2", "note": "[surface] + 2 HCOOH → [flat surface] + Cu(HCOO)₂ + H₂.", "r²SCAN+rVV10": 0.69, "rev-vdW-DF2": 0.95, "RPBE": 0.86}], "agreement": {"margin": 0.03, "all methods but RPBE": {"on_each_member's_sign": {"agree": 2, "disagree": 0}, "on_each_pair's_order": {"agree": 1, "disagree": 0}}, "all methods": {"on_each_member's_sign": {"agree": 2, "disagree": 0}, "on_each_pair's_order": {"agree": 1, "disagree": 0}}, "rev-vdW-DF2 against r²SCAN+rVV10": {"on_each_member's_sign": {"agree": 2, "disagree": 0}, "on_each_pair's_order": {"agree": 1, "disagree": 0}, "mean_difference": 0.01, "mean_absolute_difference_as_percent_of_the_mean_size": 17.4, "mean_absolute_difference_in_changes_between_members_as_percent_of_their_mean_size": 33.3}, "RPBE against r²SCAN+rVV10": {"on_each_member's_sign": {"agree": 2, "disagree": 0}, "on_each_pair's_order": {"agree": 1, "disagree": 0}, "mean_difference": -0.185, "mean_absolute_difference_as_percent_of_the_mean_size": 24.7, "mean_absolute_difference_in_changes_between_members_as_percent_of_their_mean_size": 47.3}}}, {"quantity": "the energy of the whole removal from the bulk crystal, in eV", "methods_and_checks": ["A model of a step in thermal atomic layer etching. Materials and reagents are varied systematically, so this pair needn't be a known or workable etch. Each value is the energy of its equation's right side less the left, so a large positive one is a very unfavourable step. What isn't in square brackets is a gas. Each gas is the one written molecule, though some would condense or form dimers, as those of Al and Ga do strongly. Plane-wave PAW DFT, with no zero-point terms. Learned potentials proposed the structures, r²SCAN+rVV10 converged them, and any other method is a single point on those. RPBE has no dispersion term, so can put a state that dispersion binds, as it does a large adsorbed molecule, far too high. This sort of step hasn't been checked against measurements on surfaces."], "members": [{"member": "1", "note": "[Cu's share of the crystal] + HCOOH → Cu(HCOO) + 0.5 H₂.", "r²SCAN+rVV10": 3.16, "rev-vdW-DF2": 2.77, "RPBE": 2.37}, {"member": "2", "note": "[Cu's share of the crystal] + 2 HCOOH → Cu(HCOO)₂ + H₂.", "r²SCAN+rVV10": 1.66, "rev-vdW-DF2": 1.78, "RPBE": 1.58}], "agreement": {"margin": 0.03, "all methods but RPBE": {"on_each_member's_sign": {"agree": 2, "disagree": 0}, "on_each_pair's_order": {"agree": 1, "disagree": 0}}, "all methods": {"on_each_member's_sign": {"agree": 2, "disagree": 0}, "on_each_pair's_order": {"agree": 1, "disagree": 0}}, "rev-vdW-DF2 against r²SCAN+rVV10": {"on_each_member's_sign": {"agree": 2, "disagree": 0}, "on_each_pair's_order": {"agree": 1, "disagree": 0}, "mean_difference": -0.135, "mean_absolute_difference_as_percent_of_the_mean_size": 10.6, "mean_absolute_difference_in_changes_between_members_as_percent_of_their_mean_size": 34.0}, "RPBE against r²SCAN+rVV10": {"on_each_member's_sign": {"agree": 2, "disagree": 0}, "on_each_pair's_order": {"agree": 1, "disagree": 0}, "mean_difference": -0.435, "mean_absolute_difference_as_percent_of_the_mean_size": 18.0, "mean_absolute_difference_in_changes_between_members_as_percent_of_their_mean_size": 47.3}}}]}